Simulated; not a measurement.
{"series": "S at the grain boundaries of Ir (fcc)", "what_changes": "the boundary", "about": "These values are gathered from the members' own records, and the series may have further members that aren't given here. A pair of members is compared in the methods that have both. The methods disagree on it if two put it in opposite orders, each by more than any stated margin, and it's otherwise too close to tell if one is within that margin. Signs are counted likewise. A percentage is null where the mean size is within the margin. Agreement between methods doesn't show that they're right.", "quantities": [{"quantity": "segregation energy, in eV: the guest's lowest form at the boundary less its lowest in the bulk, so negative where it's bound", "methods_and_checks": ["r²SCAN relaxations, from a learned potential's search, with the other methods as single points on those structures, scaled to their own lattices. They're at 0 K, with one guest in a small periodic cell. In our tests on 14 cases in metals, twice the area moved the lowest segregation energy by 0.04 eV on average (6% of the mean size, and at most 0.20 eV), and the change in the work of separation by 0.05 eV on average (5% of the mean size, and at most 0.39 eV). Harder searches on other potentials found a form over 0.05 eV lower, in the bulk or at the boundary, in none of 40 random cases, and on the faces in 1 of 40. This sort missed its lab check, of segregation energies in metals. Differences between guests' enthalpies in one metal were off by 0.43 eV, or 139% of their measured size. The median of three of our higher-energy boundaries stood for a polycrystal. Ours is the lowest site's energy at 0 K, while a measurement is made hot, and averages over many sites."], "members": [{"member": "Σ3 (111)[1-10] symmetric tilt boundary", "r²SCAN": -0.21, "PBEsol": -0.21, "RPBE": -0.19}, {"member": "Σ11 (113)[1-10] symmetric tilt boundary", "r²SCAN": -0.9, "PBEsol": -0.88, "RPBE": -0.8}, {"member": "Σ3 (112)[1-10] symmetric tilt boundary", "r²SCAN": -1.17, "PBEsol": -1.12, "RPBE": -1.05}, {"member": "Σ9 (221)[1-10] symmetric tilt boundary", "r²SCAN": -1.55, "PBEsol": -1.48, "RPBE": -1.37}, {"member": "Σ5 (001) twist boundary", "r²SCAN": -1.75, "PBEsol": -1.63, "RPBE": -1.54}, {"member": "Σ7 (321)[-111] symmetric tilt boundary", "r²SCAN": -2.04, "PBEsol": -2.03, "RPBE": -1.82}, {"member": "Σ9 (114)[1-10] symmetric tilt boundary", "r²SCAN": -1.72, "PBEsol": -1.69, "RPBE": -1.49}, {"member": "Σ5 (210)[001] symmetric tilt boundary", "r²SCAN": -2.0, "PBEsol": -1.91, "RPBE": -1.79}, {"member": "Σ5 (310)[001] symmetric tilt boundary", "r²SCAN": -2.06, "PBEsol": -2.04, "RPBE": -1.8}], "agreement": {"margin": 0.05, "all methods": {"on_each_member's_sign": {"agree": 9, "disagree": 0}, "on_each_pair's_order": {"agree": 32, "disagree": 0, "too_close_to_tell": 4}}, "PBEsol against r²SCAN": {"on_each_member's_sign": {"agree": 9, "disagree": 0}, "on_each_pair's_order": {"agree": 33, "disagree": 0, "too_close_to_tell": 3}, "mean_difference": 0.0456, "mean_absolute_difference_as_percent_of_the_mean_size": 3.1, "mean_absolute_difference_in_changes_between_members_as_percent_of_their_mean_size": 6.7}, "RPBE against r²SCAN": {"on_each_member's_sign": {"agree": 9, "disagree": 0}, "on_each_pair's_order": {"agree": 32, "disagree": 0, "too_close_to_tell": 4}, "mean_difference": 0.172, "mean_absolute_difference_as_percent_of_the_mean_size": 11.6, "mean_absolute_difference_in_changes_between_members_as_percent_of_their_mean_size": 12.5}}}, {"quantity": "change in the ideal work of separation, in eV for each guest, when the boundary is parted into two free faces, with the guest in its lowest form on or just under either face", "methods_and_checks": ["r²SCAN relaxations, from a learned potential's search, with the other methods as single points on those structures, scaled to their own lattices. They're at 0 K, with one guest in a small periodic cell. In our tests on 14 cases in metals, twice the area moved the lowest segregation energy by 0.04 eV on average (6% of the mean size, and at most 0.20 eV), and the change in the work of separation by 0.05 eV on average (5% of the mean size, and at most 0.39 eV). Harder searches on other potentials found a form over 0.05 eV lower, in the bulk or at the boundary, in none of 40 random cases, and on the faces in 1 of 40. This sort passed its lab check, of the sign of a guest's effect on cohesion in metals. Most of those measurements are loose, and the size of the change is unchecked."], "members": [{"member": "Σ3 (111)[1-10] symmetric tilt boundary", "r²SCAN": -4.8, "PBEsol": -4.6, "RPBE": -4.47}, {"member": "Σ11 (113)[1-10] symmetric tilt boundary", "r²SCAN": -4.09, "PBEsol": -3.93, "RPBE": -3.83}, {"member": "Σ3 (112)[1-10] symmetric tilt boundary", "r²SCAN": -3.94, "PBEsol": -3.79, "RPBE": -3.71}, {"member": "Σ9 (221)[1-10] symmetric tilt boundary", "r²SCAN": -3.6, "PBEsol": -3.48, "RPBE": -3.45}, {"member": "Σ5 (001) twist boundary", "r²SCAN": -3.79, "PBEsol": -3.73, "RPBE": -3.55}, {"member": "Σ7 (321)[-111] symmetric tilt boundary", "r²SCAN": -3.1, "PBEsol": -2.91, "RPBE": -2.97}, {"member": "Σ9 (114)[1-10] symmetric tilt boundary", "note": "The parted cell's thin grains or its second boundary changed as it relaxed. ", "r²SCAN": -3.49, "PBEsol": -3.32, "RPBE": -3.36}, {"member": "Σ5 (210)[001] symmetric tilt boundary", "note": "So its faces are metastable, and the value of a guest that disturbs them is unsure by up to about 0.5 eV.", "r²SCAN": -3.58, "PBEsol": -3.46, "RPBE": -3.37}, {"member": "Σ5 (310)[001] symmetric tilt boundary", "r²SCAN": -3.56, "PBEsol": -3.37, "RPBE": -3.41}], "agreement": {"margin": 0.05, "all methods": {"on_each_member's_sign": {"agree": 9, "disagree": 0}, "on_each_pair's_order": {"agree": 31, "disagree": 0, "too_close_to_tell": 5}}, "PBEsol against r²SCAN": {"on_each_member's_sign": {"agree": 9, "disagree": 0}, "on_each_pair's_order": {"agree": 32, "disagree": 0, "too_close_to_tell": 4}, "mean_difference": 0.151, "mean_absolute_difference_as_percent_of_the_mean_size": 4.0, "mean_absolute_difference_in_changes_between_members_as_percent_of_their_mean_size": 9.7}, "RPBE against r²SCAN": {"on_each_member's_sign": {"agree": 9, "disagree": 0}, "on_each_pair's_order": {"agree": 31, "disagree": 0, "too_close_to_tell": 5}, "mean_difference": 0.203, "mean_absolute_difference_as_percent_of_the_mean_size": 5.4, "mean_absolute_difference_in_changes_between_members_as_percent_of_their_mean_size": 15.2}}}]}